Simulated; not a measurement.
{"series": "A free film of brookite (Pbca) TiO2 with (001) faces, 6 layers of cations thick, at its crystal's own lattice, with n × (HF taken up) on each face of the cell", "what_changes": "the number n", "about": "These values are gathered from the members' own records, and the series may have further members that aren't given here. A pair of members is compared in the methods that have both. The methods disagree on it if two put it in opposite orders, each by more than any stated margin, and it's otherwise too close to tell if one is within that margin. Signs are counted likewise. A percentage is null where the mean size is within the margin. Agreement between methods doesn't show that they're right.", "quantities": [{"quantity": "the mean surface energy of its two faces, against free HF at 0 K, in J/m²", "methods_and_checks": ["Single points, in VASP unless another code is named, on r²SCAN+rVV10 structures that the learned potential PET-MAD searched, at 0 K with static nuclei. One-shot HSE06 is HSE06's energy and levels on r²SCAN+rVV10's orbitals, without self-consistency. It hasn't been checked against measurements. A search with twice the effort, from another seed, found a lower form, by over 0.02 J/m², in 3 of 34 films with an ending or moved ions that keep their phase. The largest gain was 0.09 J/m², or 8% of their mean surface energy. The records give the forms so found, but a film with no such start may have missed as much."], "members": [{"member": "n = 2", "note": "The bare film that its change counts from lies on another cut of the crystal, so that change includes rearranging the film from one cut to the other.", "r²SCAN+rVV10": 0.184, "r²SCAN": 0.046, "PBEsol": 0.017, "LDA": 0.001, "one-shot HSE06": 0.043}, {"member": "n = 5", "note": "The bare film that its change counts from lies on another cut of the crystal, so that change includes rearranging the film from one cut to the other. Some of its molecules are on no cation, and its levels depend on how those are turned, so they aren't compared.", "r²SCAN+rVV10": -1.103, "r²SCAN": -1.158, "PBEsol": -1.071, "LDA": -1.34, "one-shot HSE06": -1.019}], "agreement": {"margin": 0.02, "all methods": {"on_each_member's_sign": {"agree": 1, "disagree": 0, "too_close_to_tell": 1}, "on_each_pair's_order": {"agree": 1, "disagree": 0}}, "r²SCAN against r²SCAN+rVV10": {"on_each_member's_sign": {"agree": 2, "disagree": 0}, "on_each_pair's_order": {"agree": 1, "disagree": 0}, "mean_difference": -0.0965, "mean_absolute_difference_as_percent_of_the_mean_size": 15.0, "mean_absolute_difference_in_changes_between_members_as_percent_of_their_mean_size": 6.4}, "PBEsol against r²SCAN+rVV10": {"on_each_member's_sign": {"agree": 1, "disagree": 0, "too_close_to_tell": 1}, "on_each_pair's_order": {"agree": 1, "disagree": 0}, "mean_difference": -0.0675, "mean_absolute_difference_as_percent_of_the_mean_size": 15.5, "mean_absolute_difference_in_changes_between_members_as_percent_of_their_mean_size": 15.5}, "LDA against r²SCAN+rVV10": {"on_each_member's_sign": {"agree": 1, "disagree": 0, "too_close_to_tell": 1}, "on_each_pair's_order": {"agree": 1, "disagree": 0}, "mean_difference": -0.21, "mean_absolute_difference_as_percent_of_the_mean_size": 32.6, "mean_absolute_difference_in_changes_between_members_as_percent_of_their_mean_size": 4.2}, "one-shot HSE06 against r²SCAN+rVV10": {"on_each_member's_sign": {"agree": 2, "disagree": 0}, "on_each_pair's_order": {"agree": 1, "disagree": 0}, "mean_difference": -0.0285, "mean_absolute_difference_as_percent_of_the_mean_size": 17.5, "mean_absolute_difference_in_changes_between_members_as_percent_of_their_mean_size": 17.5}}}, {"quantity": "the film's energy over the compound's usual crystal, against free HF at 0 K, in meV per cation", "methods_and_checks": ["Single points, in VASP unless another code is named, on r²SCAN+rVV10 structures that the learned potential PET-MAD searched, at 0 K with static nuclei. One-shot HSE06 is HSE06's energy and levels on r²SCAN+rVV10's orbitals, without self-consistency. It hasn't been checked against measurements. A search with twice the effort, from another seed, found a lower form, by over 0.02 J/m², in 3 of 34 films with an ending or moved ions that keep their phase. The largest gain was 0.09 J/m², or 8% of their mean surface energy. The records give the forms so found, but a film with no such start may have missed as much."], "members": [{"member": "n = 2", "note": "The bare film that its change counts from lies on another cut of the crystal, so that change includes rearranging the film from one cut to the other.", "r²SCAN+rVV10": 31.9, "r²SCAN": -16.7, "PBEsol": -37.5, "LDA": -31.4, "one-shot HSE06": -31.5}, {"member": "n = 5", "note": "The bare film that its change counts from lies on another cut of the crystal, so that change includes rearranging the film from one cut to the other. Some of its molecules are on no cation, and its levels depend on how those are turned, so they aren't compared.", "r²SCAN+rVV10": -301.9, "r²SCAN": -329.3, "PBEsol": -319.7, "LDA": -379.2, "one-shot HSE06": -307.0}], "agreement": {"margin": 3.0, "all methods": {"on_each_member's_sign": {"agree": 1, "disagree": 1}, "on_each_pair's_order": {"agree": 1, "disagree": 0}}, "r²SCAN against r²SCAN+rVV10": {"on_each_member's_sign": {"agree": 1, "disagree": 1}, "on_each_pair's_order": {"agree": 1, "disagree": 0}, "mean_difference": -38.0, "mean_absolute_difference_as_percent_of_the_mean_size": 22.8, "mean_absolute_difference_in_changes_between_members_as_percent_of_their_mean_size": 6.4}, "PBEsol against r²SCAN+rVV10": {"on_each_member's_sign": {"agree": 1, "disagree": 1}, "on_each_pair's_order": {"agree": 1, "disagree": 0}, "mean_difference": -43.6, "mean_absolute_difference_as_percent_of_the_mean_size": 26.1, "mean_absolute_difference_in_changes_between_members_as_percent_of_their_mean_size": 15.5}, "LDA against r²SCAN+rVV10": {"on_each_member's_sign": {"agree": 1, "disagree": 1}, "on_each_pair's_order": {"agree": 1, "disagree": 0}, "mean_difference": -70.3, "mean_absolute_difference_as_percent_of_the_mean_size": 42.1, "mean_absolute_difference_in_changes_between_members_as_percent_of_their_mean_size": 4.2}, "one-shot HSE06 against r²SCAN+rVV10": {"on_each_member's_sign": {"agree": 1, "disagree": 1}, "on_each_pair's_order": {"agree": 1, "disagree": 0}, "mean_difference": -34.3, "mean_absolute_difference_as_percent_of_the_mean_size": 20.5, "mean_absolute_difference_in_changes_between_members_as_percent_of_their_mean_size": 17.5}}}, {"quantity": "the energy of the change from the bare film, against free HF at 0 K, in eV for each (HF taken up)", "methods_and_checks": ["Single points, in VASP unless another code is named, on r²SCAN+rVV10 structures that the learned potential PET-MAD searched, at 0 K with static nuclei. One-shot HSE06 is HSE06's energy and levels on r²SCAN+rVV10's orbitals, without self-consistency. It hasn't been checked against measurements. A search with twice the effort, from another seed, found a lower form, by over 0.02 J/m², in 3 of 34 films with an ending or moved ions that keep their phase. The largest gain was 0.09 J/m², or 8% of their mean surface energy. The records give the forms so found, but a film with no such start may have missed as much."], "members": [{"member": "n = 2", "note": "The bare film that its change counts from lies on another cut of the crystal, so that change includes rearranging the film from one cut to the other.", "r²SCAN+rVV10": -1.759, "r²SCAN": -1.532, "PBEsol": -1.39, "LDA": -1.892, "one-shot HSE06": -1.163}, {"member": "n = 5", "note": "The bare film that its change counts from lies on another cut of the crystal, so that change includes rearranging the film from one cut to the other. Some of its molecules are on no cation, and its levels depend on how those are turned, so they aren't compared.", "r²SCAN+rVV10": -1.505, "r²SCAN": -1.363, "PBEsol": -1.233, "LDA": -1.591, "one-shot HSE06": -1.127}], "agreement": {"margin": 0.03, "all methods": {"on_each_member's_sign": {"agree": 2, "disagree": 0}, "on_each_pair's_order": {"agree": 1, "disagree": 0}}, "r²SCAN against r²SCAN+rVV10": {"on_each_member's_sign": {"agree": 2, "disagree": 0}, "on_each_pair's_order": {"agree": 1, "disagree": 0}, "mean_difference": 0.184, "mean_absolute_difference_as_percent_of_the_mean_size": 11.3, "mean_absolute_difference_in_changes_between_members_as_percent_of_their_mean_size": 33.5}, "PBEsol against r²SCAN+rVV10": {"on_each_member's_sign": {"agree": 2, "disagree": 0}, "on_each_pair's_order": {"agree": 1, "disagree": 0}, "mean_difference": 0.32, "mean_absolute_difference_as_percent_of_the_mean_size": 19.6, "mean_absolute_difference_in_changes_between_members_as_percent_of_their_mean_size": 38.2}, "LDA against r²SCAN+rVV10": {"on_each_member's_sign": {"agree": 2, "disagree": 0}, "on_each_pair's_order": {"agree": 1, "disagree": 0}, "mean_difference": -0.11, "mean_absolute_difference_as_percent_of_the_mean_size": 6.7, "mean_absolute_difference_in_changes_between_members_as_percent_of_their_mean_size": 18.5}, "one-shot HSE06 against r²SCAN+rVV10": {"on_each_member's_sign": {"agree": 2, "disagree": 0}, "on_each_pair's_order": {"agree": 1, "disagree": 0}, "mean_difference": 0.487, "mean_absolute_difference_as_percent_of_the_mean_size": 29.8, "mean_absolute_difference_in_changes_between_members_as_percent_of_their_mean_size": 85.8}}}, {"quantity": "the mean surface stress, in N/m", "methods_and_checks": ["Single points, in VASP unless another code is named, on r²SCAN+rVV10 structures that the learned potential PET-MAD searched, at 0 K with static nuclei. One-shot HSE06 is HSE06's energy and levels on r²SCAN+rVV10's orbitals, without self-consistency. It hasn't been checked against measurements. A search with twice the effort, from another seed, found a lower form, by over 0.02 J/m², in 3 of 34 films with an ending or moved ions that keep their phase. The largest gain was 0.09 J/m², or 8% of their mean surface energy. The records give the forms so found, but a film with no such start may have missed as much."], "members": [{"member": "n = 2", "note": "The bare film that its change counts from lies on another cut of the crystal, so that change includes rearranging the film from one cut to the other.", "r²SCAN+rVV10": -0.18}, {"member": "n = 5", "note": "The bare film that its change counts from lies on another cut of the crystal, so that change includes rearranging the film from one cut to the other. Some of its molecules are on no cation, and its levels depend on how those are turned, so they aren't compared.", "r²SCAN+rVV10": -0.46}]}]}